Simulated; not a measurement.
{"formula": "Lu4Hf3O12", "space_group": "P-1", "property": "Bader charges", "method": {"name": "r²SCAN, with Bader's analysis of the density", "program": "our DFT code", "known_error": "In our tests on over 100 crystals, our DFT code's and VASP's mean charges of an element differed by 0.01 e in the median, and by about 0.3 e at most, in perchlorates, where our DFT code's match a calculation with all the electrons."}, "notes": ["A Bader charge is not an oxidation state: in a salt it's usually smaller, and in an alloy it also counts how the atoms share the space.", "Our own script averages the atoms' charges, and gives any maximum of the density on a bond between two like atoms of a non-metal or metalloid to those atoms.", "The values leave out spin–orbit coupling.", "The remaining notes are on the crystal's structure and ground state.", "The gap in r²SCAN is typically 20 to 30% too narrow, by our tests.", "With spin–orbit coupling a gap in r²SCAN is usually too narrow, so it needn't be nearer the real one than the gap without."], "values": {"mean_charges_e": {"Lu": 2.22, "Hf": 2.71, "O": -1.41}, "mean_basin_volumes_Å3": {"Lu": 11.7, "Hf": 10.2, "O": 13.5}}, "structure": {"cell": {"a": 6.237, "b": 6.259, "c": 6.438, "alpha": 99.86, "beta": 98.75, "gamma": 99.48}, "sites": [["Lu", "2i", 0.3063, 0.1349, 0.6112], ["Lu", "2i", 0.3882, 0.6986, 0.8662], ["Hf", "1a", 0, 0, 0], ["Hf", "2i", 0.1509, 0.6039, 0.3291], ["O", "2i", 0.0284, 0.6771, 0.8864], ["O", "2i", 0.0822, 0.9185, 0.3075], ["O", "2i", 0.1721, 0.4267, 0.5736], ["O", "2i", 0.3157, 0.0699, 0.941], ["O", "2i", 0.4142, 0.5812, 0.1787], ["O", "2i", 0.4149, 0.8116, 0.5681]], "relaxed_in": "r²SCAN", "starting_structure": "a guess, made by putting other elements into another crystal's structure, and relaxing or resizing it with learned potentials"}, "ground_state": {"method": "r²SCAN", "program": "our DFT code", "energy_above_hull_meV_per_atom": 0, "magnetic_order": "none"}, "run_times": {"this_property": ["Our DFT code, r²SCAN single point with Bader charges (19 atoms, 180 k-points): 29 s on 16 vCPUs (AMD EPYC)."]}}